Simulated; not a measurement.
{"formula": "Fr3Rb2AtO6", "space_group": "C2/m", "property": "band gap", "method": {"name": "HSE06, without phonons or spin–orbit coupling, but for the values that name the coupling", "program": "dft", "known_error": "In our tests on 150 semiconductors to which it gave 1 to 4 eV, HSE06 missed the measured gap by 0.3 eV on average, and was up to about 1 eV too narrow in ionic ones."}, "notes": ["The change that spin–orbit coupling makes to the gap is from HSE06 made self-consistent with it.", "Coordinates of k are in the reciprocal axes of the conventional cell.", "The remaining notes are on the crystal's structure and ground state.", "Nearly all the compounds of At and Fr from which the hull is built are copies of like elements' compounds, so a missing competing phase is likelier than usual.", "Spin–orbit coupling, left out unless a result names it, is strong in At. In our r²SCAN tests it raised four astatides' formation energies by 0.2 eV per At atom, lowered KAtF₄'s by as much, and narrowed the astatides' gaps by up to 0.9 eV."], "structure": {"cell": {"a": 6.952, "b": 12.061, "c": 6.957, "beta": 107.96}, "sites": [["Fr", "2a", 0, 0, 0], ["Fr", "4g", 0, 0.3276, 0], ["Rb", "4h", 0, 0.1666, 0.5], ["At", "2d", 0, 0.5, 0.5], ["O", "4i", 0.3254, 0, 0.6877], ["O", "8j", 0.1778, 0.3813, 0.6711]], "relaxed_in": "r²SCAN", "starting_structure": "a guess, made by putting other elements into another crystal's structure, with its cell estimated from like compounds, by learned potentials and a fit to DFT's volumes"}, "values": {"band_gap_eV": 2.38, "gap_type": "direct", "valence_top_at": "Γ", "conduction_bottom_at": "Γ", "least_direct_gap_eV": 2.38, "band_gap_with_spin_orbit_eV": 2.4, "gap_type_with_spin_orbit": "indirect, but nearly direct", "least_direct_gap_with_spin_orbit_eV": 2.42}, "ground_state": {"method": "r²SCAN", "program": "dft", "energy_above_hull_meV_per_atom": 3, "band_gap_eV": 1.4, "band_gap_with_spin_orbit_eV": 1.43, "magnetic_order": "none"}, "notes_on_the_results": {"notes": ["The valence bands are as high at the zone-boundary point k = (0.5, 0.5, 0), to within 0.01 eV."]}, "run_times": {"this_property": ["HSE06 single point with band energies (12 atoms, 4×4×4 k-mesh, bands at 2 k-points): 38 s on 32 vCPUs (Intel Xeon).", "HSE06 single point with band energies (12 atoms, 18 k-points, bands at 1 k-point): 8 s on 16 vCPUs (AMD EPYC).", "HSE06+SOC single point with band energies (12 atoms, 18 k-points, bands at 1 k-point): 5.8 min on 32 vCPUs (AMD EPYC).", "Together these used 3.4 vCPU-hours."]}}